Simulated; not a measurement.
{"formula": "MnTi6S12", "space_group": "C2/m", "property": "magnetic ground state among collinear orders", "method": {"name": "r²SCAN", "program": "dft", "known_error": "On metals of V to Ni other than oxides and halides in our tests, it told rightly whether a magnet has a net moment or is an antiferromagnet in 82 of 96, made strong magnets' net moments 14% too large on average, and gave moments to 13 of 22 that have no magnetic order. Its competing phases and elements may have used any of our builds. Put on one zero, their energies agreed within 0.13 meV per atom in nine of ten, but about one magnetic run in fifty ended in another state."}, "notes": ["The moments are spins alone, and a site's is that within a sphere whose radius is about 0.4 of its atom's shortest bond.", "A label such as Ti1 counts that element's sites, in the structure's order.", "Moments that are too large can reverse the polarisation's sign, as they do in iron.", "In our tests r²SCAN made most magnetic metals' net moments too large, a few by over half. A weak moment can be several times too large, and even a large one may not be real.", "Without a U, r²SCAN can turn an insulating sulfide or selenide with moments into a metal, as r²SCAN did GaV₄S₈ in our tests, though most such metals had no gap in HSE06 either."], "caution": "Some of these results are doubtful; see the notes after them.", "structure": {"cell": {"a": 13.29, "b": 10.269, "c": 5.935, "beta": 116.19}, "sites": [["Mn", "2a", 0, 0, 0], ["Ti", "4i", 0.2603, 0, 0.2589], ["Ti", "8j", 0.2483, 0.3334, 0.2547], ["S", "4i", 0.1313, 0, 0.4617], ["S", "4i", 0.3695, 0, 0.0293], ["S", "8j", 0.129, 0.3313, 0.4637], ["S", "8j", 0.1321, 0.1657, 0.9662]], "relaxed_in": "r²SCAN", "starting_structure": "a guess, made by putting other elements into another crystal's structure, and relaxing or resizing it with learned potentials"}, "values": {"magnetic_order": "ferromagnetic", "kind_of_order_is_decided_in_this_method": false, "net_moment_μB_per_formula_unit": 3.51, "magnetisation_T": 0.11, "site_moments_μB": {"Mn": 4.12, "Ti1": -0.15, "Ti2": -0.13}, "spin_polarisation_at_fermi_level_percent": -39, "list_of_orders": [{"order": "parallel spins", "energy_meV_per_magnetic_atom": 0}, {"order": "spins opposed in none of the Mn–Mn pairs at 5.94 Å and 1/4 at 8.40 Å", "energy_meV_per_magnetic_atom": 4.7}, {"order": "spins opposed in none of the Mn–Mn pairs at 5.94 Å and half at 8.40 Å", "energy_meV_per_magnetic_atom": 8.2}, {"order": "spins opposed in all of the Mn–Mn pairs at 5.94 Å and all at 8.40 Å", "energy_meV_per_magnetic_atom": 17.4}]}, "ground_state": {"method": "r²SCAN", "program": "dft", "energy_above_hull_meV_per_atom": 0}, "notes_on_the_results": {"notes": ["By their coarse meshes of k-points, the list's energies can be several meV off.", "The polarisation is averaged over about 0.1 eV, and is negative since it favours the minority spin.", "The magnetic order is undecided, since the lowest states are too close to rank with confidence. One of them has opposed spins and no net moment, and the values are for another.", "This is the lowest state found from seven collinear starts. The list's distances and energies, per Mn, are from rougher runs with fewer k-points, on the structure relaxed from parallel spins. With the two compared states relaxed and with the full k-points, the best other state of short period (spins opposed in none of the pairs at 5.94 Å and half at 8.40 Å) lies 2.8 meV per Mn higher. An order that turns over less often, as with two layers up and two down, or unevenly, as with one spin in four, lies closer to parallel spins, at +1.8 meV per Mn with the full k-points, but isn't counted as the best other state. The list leaves out further states, from +23 up.", "It isn't a half-metal: the majority spin has a gap of 0.24 eV, but the Fermi level lies 0.22 eV above it."]}}